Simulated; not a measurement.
{"formula": "Mg2Ir2Si", "space_group": "C2/c", "property": "plasma frequency and Fermi velocity", "method": {"name": "r²SCAN", "program": "The DFT code and BoltzTraP2 26.3.1", "known_error": "In our tests on 28 metals, its plasma frequencies missed the measured ones by 13% in the median and were mostly too high, most of all in the magnets Fe and FeSn, at 1.7 and 2.6 times the measured."}, "notes": ["BoltzTraP2 interpolated the bands from 2664 irreducible k-points. The sums over the Fermi surface are at 300 K, without spin–orbit coupling. The plasma frequency is Drude's, unscreened. All electrons are taken to have one mean free path λ, which isn't calculated. Correlations that make electrons heavier are left out."], "structure": {"cell": {"a": 9.549, "b": 5.253, "c": 6.98, "beta": 101.4}, "sites": [["Mg", "8f", 0.1446, 0.1342, 0.1441], ["Ir", "8f", 0.133, 0.3554, 0.5113], ["Si", "4e", 0, 0.5832, 0.25]], "relaxed_in": "r²SCAN", "starting_structure": "a guess, made by putting other elements into another crystal's structure, and relaxing or resizing it with learned potentials"}, "values": {"plasma_frequency_eV": 2.06, "rms_fermi_velocity_1e5_m_per_s": 3.99, "resistivity_times_mean_free_path_1e-16_ohm_m2": 51.4, "lowest_plasma_frequency_eV": 1.68, "highest_plasma_frequency_eV": 2.53, "resistivity_times_mean_free_path_along_best_axis_1e-16_ohm_m2": 34.9, "resistivity_times_mean_free_path_along_worst_axis_1e-16_ohm_m2": 77.6}, "ground_state": {"method": "r²SCAN", "program": "dft", "energy_above_hull_meV_per_atom": 0, "magnetic_order": "none"}, "notes_on_the_results": {"notes": ["The plasma frequency is 2.53 eV at 6° from c, 1.87 along b and 1.68 at 6° from the normal to the bc plane, with a root mean square of 2.06. On their own k-mesh, these sums have 0.17 states per eV and atom at the Fermi level.", "The resistivity times λ is 34.9 × 10⁻¹⁶ Ω m² at 6° from c, 59.5 along b and 77.6 at 6° from the normal to the bc plane, with a harmonic mean of 51.4."]}, "run_times": {"this_property": ["r²SCAN single point with band energies, 8 runs (10 atoms, 288 k-points): from 7 s (bands at 134 k-points) to 31 s (bands at 946 k-points) on 16 vCPUs, summing to 2.4 min.", "BoltzTraP2, band interpolation and Boltzmann transport, 4 runs (10 atoms): from 3 s (4 bands, 134 irreducible k-points) to 35 s (6 bands, 2,664 irreducible k-points) on 4 vCPUs (AMD EPYC), summing to 46 s.", "Together these used 41 vCPU-minutes."]}}